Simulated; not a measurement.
{"formula": "Ni6AgAl", "space_group": "P4/mmm", "property": "magnetic ground state among collinear orders", "method": {"name": "r²SCAN", "program": "dft", "known_error": "On metals of V to Ni other than oxides and halides in our tests, it told rightly whether a magnet has a net moment or is an antiferromagnet in 82 of 96, made strong magnets' net moments 14% too large on average, and gave moments to 13 of 22 that have no magnetic order. Its competing phases and elements may have used any of our builds. Put on one zero, their energies agreed within 0.13 meV per atom in nine of ten, but about one magnetic run in fifty ended in another state."}, "notes": ["The moments are spins alone, and a site's is that within a sphere whose radius is about 0.4 of its atom's shortest bond.", "A label such as Ni1 counts that element's sites, in the structure's order.", "Moments that are too large can reverse the polarisation's sign, as they do in iron.", "In our tests r²SCAN made most magnetic metals' net moments too large, a few by over half. A weak moment can be several times too large, and even a large one may not be real."], "caution": "Some of these results are doubtful; see the notes after them.", "values": {"magnetic_order": "ferromagnetic", "kind_of_order_is_decided_in_this_method": true, "net_moment_μB_per_formula_unit": 2.88, "magnetisation_T": 0.36, "site_moments_μB": {"Ni1": 0.61, "Ni2": 0.51, "Ni3": 0.52, "Al": -0.03}, "spin_polarisation_at_fermi_level_percent": -52, "list_of_orders": [{"order": "parallel spins", "energy_meV_per_magnetic_atom": 0}, {"order": "spins opposed in half of the Ni2–Ni3 pairs at 2.48 Å, all of the Ni1–Ni2 pairs at 3.59 Å and all of the Ni1–Ni1 pairs at 3.59 Å (0.2 μB on Ni)", "energy_meV_per_magnetic_atom": 39}, {"order": "spins opposed in all of the Ni1–Ni2 pairs at 3.59 Å and all of the Ni1–Ni1 pairs at 3.59 Å (0.5 μB on only 1/3 of the Ni)", "energy_meV_per_magnetic_atom": 40}]}, "structure": {"cell": {"a": 3.591, "c": 7.177}, "sites": [["Ni", "1a", 0, 0, 0], ["Ni", "1b", 0, 0, 0.5], ["Ni", "4i", 0, 0.5, 0.2612], ["Ag", "1c", 0.5, 0.5, 0], ["Al", "1d", 0.5, 0.5, 0.5]], "relaxed_in": "r²SCAN", "starting_structure": "a guess, made by putting other elements into a known structure and scaling its cell"}, "ground_state": {"method": "r²SCAN", "program": "dft", "energy_above_hull_meV_per_atom": 151}, "notes_on_the_results": {"notes": ["By their coarse meshes of k-points, the list's energies can be several meV off.", "The polarisation is averaged over about 0.1 eV, and is negative since it favours the minority spin.", "This is the lowest state found from 15 collinear starts. The list's distances and energies, per Ni, are from rougher runs with fewer k-points, on the structure relaxed from parallel spins. The list leaves out further states, from +41 up."]}}